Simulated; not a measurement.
{"material": "Fm-3m NiSi₂(111) on I4/mmm Ca₄As₂O(001)", "family": "metals on semiconductors and insulators", "design": {"substrate": "Ca4As2O", "film": "NiSi2", "fit": 1}, "method": "One abrupt interface between two stoichiometric slabs in vacuum, at 0 K, with the film strained to the substrate. Indices are on the axes of each space group's standard setting. Each crystal was relaxed beforehand in r²SCAN+rVV10 in VASP. The learned potential PET-MAD ranked its faces and endings, and with D3 chose the arrangement, and but for magnetic metals and some other magnets set the film's thinning and inner displacements and each slab's far face, which DFT holds as they are. r²SCAN+rVV10 in our DFT code (PAW, 480 eV, dipole correction) relaxed up to 6 Å on each side of the interface, and the same atoms of each slab alone, for up to three pairs of endings. The values are those of the pair with the highest work of separation less the cost of its two cuts, which is the potential's less what the bare slabs gain in DFT. Band edges are those of the unstrained bulk crystals in HSE06, plus any spin–orbit shift from r²SCAN in VASP, lined up by the atoms' potentials in each slab's middle, and followed to the interface along any field there.", "check_against_measurements": {"summary": "The barriers were compared with published measurements on 249 pairs, whatever face was measured and with a pair's two barriers related by its measured gap, and were 0.45 eV off for electrons and 0.53 for holes (root mean square), with the largest misses on wide gaps. Their differences between two substrates under one metal beat predicting none, though for electrons only narrowly without the gaps of over 5 eV, but those between two metals on one substrate didn't: they were 0.44 eV off against 0.38, though 70% of those measured at 0.2 eV or more had the right sign. The works were compared with those of 62 pairs, mostly from liquid drops on ceramics or glass and then raised by 28% (the median by which the solid metals' calculated surface energies exceed their liquids' measured surface tensions), and were 0.76 J/m² too high on average, most of all on nitrides, SiC and diamond, and their differences were worse than predicting none (1.04 against 0.54 J/m²). The dipole is unchecked. Where two metals' barriers were calculated to differ by 0.65 eV or more, the measured difference was typically a third of that, so a ranking of metals is the calculation's, and may not hold in real contacts. The 25 electron barriers that were calculated at 0.6 eV or less, with 1.5 eV or more for holes, were 0.5 eV too low on average. About a fifth of the library was added after this comparison: most of its magnets, ordered alloys and semimetals, every crystal of over 24 atoms, and those with Pr, Nd or a noble gas. Eleven electron barriers with those metals, seven of them Cr's, were then 0.77 eV off, or 0.43 without Cr on BN, which was 2.2 eV too low. Three more were stopped unfinished.", "properties": {"electron barrier": {"bar": "missed, with an error in a change of substrate of 0.63 eV, against a bar of 0.40 and 1.31 for predicting no change", "least_change_taken_as_resolved": "0.65 eV"}, "hole barrier": {"bar": "missed, with an error in a change of substrate of 0.80 eV, against a bar of 0.40 and 1.71 for predicting no change", "least_change_taken_as_resolved": "0.8 eV"}}, "failed": {"a barrier's change between two metals on one substrate": "an error of 0.44 eV, against a bar of 0.40 and 0.38 for predicting no change", "work of separation": "an error in a change of 1.04 J/m², against a bar of 0.45 and 0.54 for predicting no change"}}, "known_limit": "Against measurements of liquid metals on crystals with a gap, this method's works of separation did worse than predicting no change. They are those of ideal, clean faces, and can be many times the measured ones, above all on diamond, SiC and nitrides. Our DFT code often warns that a k-mesh, which is shifted off Γ, lacks the crystal's symmetry. For 107 bulk crystals with that warning, the HSE06 gaps were within 0.1 eV of VASP's. Its effect on the slabs is untested.", "warnings": ["Nothing tests how far the two crystals would react in time, or whether this interface could be grown. Other faces, endings or oxygen contents can give very different values."], "substrate": {"formula": "Ca4As2O", "space_group": "I4/mmm", "lattice_lengths_A": [4.53, 4.53, 15.358], "face": "(001)", "cells_in_the_ending": 1, "outer_planes_before_relaxing": "Ca, As at 0.5 Å, Ca₂O at 2.6 Å", "on_the_relaxed_bare_face": "each element's outermost atom lies at a depth of 0.0 Å for Ca, 0.4 Å for As and 2.5 Å for O", "hse06_gap_eV": 1.86, "r2scan_rvv10_gap_without_spin_orbit_coupling_eV": 1.55, "spin_orbit_coupling_included": true, "bare_ionisation_energy_eV": 3.9, "bare_electron_affinity_eV": 2.04}, "film": {"formula": "NiSi2", "space_group": "Fm-3m", "lattice_lengths_A": [5.375, 5.375, 5.375], "face": "(111)", "cells_in_the_ending": 1, "outer_planes_before_relaxing": "Si, Ni at 0.8 Å, Si at 1.6 Å", "on_the_relaxed_bare_face": "each element's outermost atom lies at a depth of 0.0 Å for Si and 0.7 Å for Ni", "note": "The lattice lengths are the unstrained crystal's, and the bare levels the strained film's.", "bare_work_function_eV": 4.62}, "fit": "5 cells of NiSi₂(111) on 3 of Ca₄As₂O(001), with [1-21] along [1-10], in 61.6 Å² and 123 atoms; the film is strained by +1.1% and −2.7% in the plane and +0.7% along its normal", "values": {"electron_barrier_eV": 0.79, "hole_barrier_eV": 1.07, "work_of_separation_J_per_m2": 1.01, "shortest_distance_across_A": 2.6, "interface_dipole_eV": 1.79}, "standard_errors": {}, "definitions": {"electron_barrier_eV": "The substrate's conduction edge less the Fermi level.", "hole_barrier_eV": "The Fermi level less the substrate's valence edge.", "work_of_separation_J_per_m2": "The energy to part the interface into two relaxed slabs, with the film still strained.", "shortest_distance_across_A": "The shortest distance between an atom of the substrate and one of the film.", "interface_dipole_eV": "How far joining raises the film's levels against the substrate's, from where a common vacuum level puts them."}, "search": ["the learned potential PET-MAD, with D3's dispersion, relaxed 32 placings, and has a work of separation of 1.14 J/m² for this one", "Ca₄As₂O ends, before relaxing and in one cell of its face, in Ca, As at 0.5 Å, Ca₂O at 2.6 Å", "NiSi₂ ends, before relaxing and in one cell of its face, in Si, Ni at 0.8 Å, Si at 1.6 Å"], "other_endings": [], "bonding": "shortest distance across 2.60 Å (Si–As, the film's atom first); contacts within 1.17 times their covalent radii and 0.7 Å of both atoms' shortest: Si–As 3.2 per nm² at 2.60 Å, Si–Ca 4.9 per nm² at 2.78–2.93 Å, Ni–Ca 3.2 per nm² at 3.06–3.07 Å", "structure": {"cell_A": [[4.53, 4.53, 0.0], [-9.061, 4.53, 0.0], [0.0, 0.0, 48.0]], "symbols": "Ca As Ca Ca O As Ca Ca As Ca Ca O As Ca Ca As Ca Ca O As Ca Ca As Ca Ca O As Ca Ca As Ca Ca O As Ca Ca As Ca Ca O As Ca Ca As Ca Ca O As Ca Ca As Ca Ca O As Ca Ca As Ca Ca O As Ca Si Ni Si Si Ni Si Si Ni Si Si Ni Si Si Ni Si Si Ni Si Si Ni Si Si Ni Si Si Ni Si Si Ni Si Si Ni Si Si Ni Si Si Ni Si Si Ni Si Si Ni Si Si Ni Si Si Ni Si Si Ni Si Si Ni Si Si Ni Si", "substrate_atoms": 63, "positions_from_the_learned_potential_A": [[-4.53, 4.53, 7.21], [-2.27, 6.79, 7.61], [-2.27, 4.53, 9.73], [-4.53, 6.8, 9.73], [-4.53, 4.53, 9.68], [-2.27, 6.8, 11.83], [-4.53, 4.53, 12.36], [-2.27, 6.8, 14.77], [-4.53, 4.53, 15.3], [-4.53, 6.8, 17.4], [-2.27, 4.53, 17.4], [-2.27, 6.8, 17.4], [-4.53, 4.53, 19.51], [-2.27, 6.8, 20.04], [-4.53, 4.53, 22.45], [-2.27, 6.8, 22.98], [-2.29, 4.54, 25.08], [-4.53, 6.77, 25.11], [-4.55, 4.51, 25.02], [-2.28, 6.77, 26.99], [-4.75, 4.21, 27.72], [0.0, 0.0, 7.21], [2.26, 2.26, 7.61], [-6.8, 4.53, 9.73], [-0.0, 2.27, 9.73], [-4.53, 9.06, 9.68], [2.27, 2.27, 11.83], [0.0, 0.0, 12.36], [2.27, 2.27, 14.77], [0.0, 0.0, 15.3], [0.0, 2.27, 17.4], [-6.8, 4.53, 17.4], [2.27, 2.27, 17.4], [4.53, 4.53, 19.51], [2.27, 2.27, 20.04], [0.0, 0.0, 22.45], [2.27, 2.27, 22.98], [-6.8, 4.49, 25.01], [0.03, 2.28, 25.04], [0.01, 0.02, 25.06], [2.26, 2.41, 27.24], [4.52, 4.53, 27.61], [0.0, 4.53, 7.21], [-2.27, 2.26, 7.61], [2.26, 4.53, 9.73], [-0.0, 6.8, 9.73], [-0.0, 4.53, 9.68], [-2.27, 2.27, 11.83], [0.0, 4.53, 12.36], [-2.27, 2.27, 14.77], [0.0, 4.53, 15.3], [-4.53, 2.27, 17.4], [2.27, 4.53, 17.4], [-2.27, 2.27, 17.4], [-0.0, 4.53, 19.51], [-2.27, 2.27, 20.04], [0.0, 4.53, 22.45], [-2.27, 2.27, 22.98], [2.28, 4.56, 25.04], [-0.04, 6.79, 24.99], [0.02, 4.53, 25.05], [-2.14, 2.27, 27.22], [-0.02, 4.52, 27.6], [0.92, 1.86, 40.79], [-0.6, 0.33, 40.02], [-1.22, 2.43, 39.28], [-0.6, 0.33, 37.73], [-1.22, 2.43, 36.92], [0.88, 1.81, 36.15], [-1.22, 2.41, 34.6], [0.86, 1.8, 33.8], [3.86, 4.82, 32.95], [0.86, 1.78, 31.4], [3.83, 4.79, 30.6], [-1.39, 2.35, 29.7], [-1.8, 4.57, 40.79], [-3.32, 3.05, 40.02], [-3.94, 5.14, 39.28], [-3.31, 3.05, 37.73], [-3.93, 5.15, 36.92], [-1.84, 4.53, 36.15], [-3.92, 5.16, 34.62], [-1.81, 4.52, 33.85], [-3.34, 3.0, 33.07], [-1.8, 4.54, 31.5], [-3.35, 3.04, 30.8], [-3.9, 5.2, 30.17], [1.83, 5.48, 40.79], [0.3, 3.95, 40.02], [-0.32, 6.05, 39.28], [0.31, 3.96, 37.73], [-0.31, 6.06, 36.92], [1.79, 5.43, 36.15], [-0.3, 6.06, 34.61], [1.77, 5.42, 33.8], [0.26, 3.88, 32.95], [1.75, 5.43, 31.4], [0.23, 3.86, 30.6], [-0.39, 6.09, 30.04], [-4.51, 7.29, 40.79], [-6.04, 5.77, 40.02], [2.4, 3.33, 39.28], [-6.03, 5.77, 37.73], [2.41, 3.34, 36.92], [-4.55, 7.25, 36.15], [2.39, 3.34, 34.6], [-4.57, 7.28, 33.85], [-6.09, 5.75, 33.07], [-4.55, 7.29, 31.5], [-6.05, 5.75, 30.81], [2.32, 3.17, 29.69], [-5.42, 3.67, 40.79], [-2.42, 6.67, 40.02], [-7.57, 4.24, 39.28], [-2.41, 6.68, 37.73], [-7.56, 4.24, 36.92], [-5.46, 3.62, 36.15], [-7.56, 4.26, 34.61], [-5.44, 3.65, 33.88], [-2.45, 6.64, 33.18], [-5.42, 3.67, 31.56], [-2.41, 6.68, 30.98], [-7.53, 4.17, 30.05]], "relaxed_positions_A": [[-4.53, 4.53, 7.21], [-2.27, 6.79, 7.61], [-2.27, 4.53, 9.73], [-4.53, 6.8, 9.73], [-4.53, 4.53, 9.68], [-2.27, 6.8, 11.83], [-4.53, 4.53, 12.36], [-2.27, 6.8, 14.77], [-4.53, 4.53, 15.3], [-4.53, 6.8, 17.4], [-2.27, 4.53, 17.4], [-2.27, 6.8, 17.4], [-4.53, 4.53, 19.51], [-2.27, 6.8, 20.04], [-4.53, 4.53, 22.45], [-2.27, 6.8, 22.98], [-2.28, 4.54, 25.09], [-4.51, 6.78, 25.1], [-4.54, 4.52, 25.0], [-2.27, 6.78, 27.01], [-4.77, 4.26, 27.74], [0.0, 0.0, 7.21], [2.26, 2.26, 7.61], [-6.8, 4.53, 9.73], [-0.0, 2.27, 9.73], [-4.53, 9.06, 9.68], [2.27, 2.27, 11.83], [0.0, 0.0, 12.36], [2.27, 2.27, 14.77], [0.0, 0.0, 15.3], [0.0, 2.27, 17.4], [-6.8, 4.53, 17.4], [2.27, 2.27, 17.4], [4.53, 4.53, 19.51], [2.27, 2.27, 20.04], [0.0, 0.0, 22.45], [2.27, 2.27, 22.98], [-6.8, 4.49, 25.02], [0.03, 2.28, 25.05], [0.01, 0.01, 25.03], [2.26, 2.4, 27.25], [4.51, 4.52, 27.64], [0.0, 4.53, 7.21], [-2.27, 2.26, 7.61], [2.26, 4.53, 9.73], [-0.0, 6.8, 9.73], [-0.0, 4.53, 9.68], [-2.27, 2.27, 11.83], [0.0, 4.53, 12.36], [-2.27, 2.27, 14.77], [0.0, 4.53, 15.3], [-4.53, 2.27, 17.4], [2.27, 4.53, 17.4], [-2.27, 2.27, 17.4], [0.0, 4.53, 19.51], [-2.27, 2.27, 20.04], [0.0, 4.53, 22.45], [-2.27, 2.27, 22.98], [2.28, 4.55, 25.05], [-0.04, 6.79, 25.01], [0.02, 4.54, 25.02], [-2.13, 2.26, 27.25], [-0.01, 4.52, 27.64], [0.94, 1.9, 40.84], [-0.58, 0.37, 40.07], [-1.2, 2.47, 39.33], [-0.58, 0.38, 37.78], [-1.2, 2.47, 36.97], [0.9, 1.85, 36.2], [-1.22, 2.43, 34.64], [0.86, 1.81, 33.83], [3.86, 4.83, 32.96], [0.83, 1.78, 31.41], [3.81, 4.77, 30.62], [-1.4, 2.34, 29.74], [-1.77, 4.62, 40.84], [-3.3, 3.09, 40.07], [-3.92, 5.19, 39.33], [-3.29, 3.09, 37.78], [-3.91, 5.19, 36.97], [-1.82, 4.57, 36.2], [-3.92, 5.18, 34.66], [-1.81, 4.53, 33.89], [-3.34, 3.01, 33.09], [-1.81, 4.51, 31.52], [-3.36, 3.0, 30.84], [-3.91, 5.18, 30.22], [1.85, 5.52, 40.84], [0.32, 4.0, 40.07], [-0.3, 6.09, 39.33], [0.33, 4.0, 37.78], [-0.29, 6.1, 36.97], [1.81, 5.48, 36.2], [-0.29, 6.07, 34.65], [1.78, 5.43, 33.83], [0.27, 3.9, 32.96], [1.75, 5.39, 31.41], [0.22, 3.84, 30.62], [-0.4, 6.08, 30.09], [-4.49, 7.33, 40.84], [-6.02, 5.81, 40.07], [2.42, 3.37, 39.33], [-6.01, 5.81, 37.78], [2.43, 3.38, 36.97], [-4.53, 7.29, 36.2], [2.39, 3.35, 34.64], [-4.56, 7.29, 33.89], [-6.08, 5.76, 33.1], [-4.58, 7.28, 31.52], [-6.09, 5.72, 30.84], [2.31, 3.16, 29.74], [-5.4, 3.71, 40.84], [-2.39, 6.71, 40.07], [-7.55, 4.28, 39.33], [-2.39, 6.72, 37.78], [-7.54, 4.29, 36.97], [-5.44, 3.66, 36.2], [-7.56, 4.28, 34.65], [-5.44, 3.66, 33.92], [-2.44, 6.66, 33.2], [-5.44, 3.65, 31.59], [-2.44, 6.65, 31.01], [-7.54, 4.16, 30.1]], "largest_force_eV_per_A": 0.015}, "run_times": ["structure search with the learned potential PET-MAD and D3 (123 atoms): 228 s on 16 vCPUs (AMD EPYC).", "r²SCAN+rVV10 potentials and edges of a bulk crystal in our DFT code (7 atoms): 5 s on 16 vCPUs (AMD EPYC).", "HSE06 band edges of a bulk crystal in our DFT code (7 atoms): 9 s on 16 vCPUs (AMD EPYC).", "r²SCAN+rVV10 relaxation of a slab in our DFT code, 3 runs (60 to 123 atoms): 51 to 401 s each on 16 vCPUs (AMD EPYC, Intel Xeon).", "r²SCAN+rVV10 single point of a slab in our DFT code, 3 runs (60 to 123 atoms): 41 to 543 s each on 16 vCPUs (AMD EPYC, Intel Xeon)."]}